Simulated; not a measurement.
{"material": "Pm-3m LaAlO₃(110) on R-3m Sr₂NBr(0001)", "family": "junctions of semiconductors and insulators", "design": {"substrate": "Sr2NBr", "film": "LaAlO3 Pm-3m", "fit": 1}, "method": "One abrupt interface between two stoichiometric slabs in vacuum, at 0 K, with the film strained to the substrate. Indices are on the axes of each space group's standard setting. Each crystal was relaxed beforehand in r²SCAN+rVV10 in VASP. The learned potential PET-MAD ranked its faces and endings, and with D3 chose the arrangement, and but for magnetic metals and some other magnets set the film's thinning and inner displacements and each slab's far face, which DFT holds as they are. r²SCAN+rVV10 in our DFT code (PAW, 480 eV, dipole correction) relaxed up to 6 Å on each side of the interface, and the same atoms of each slab alone, for up to three pairs of endings. The values are those of the pair with the highest work of separation less the cost of its two cuts, which is the potential's less what the bare slabs gain in DFT. Band edges are those of the unstrained bulk crystals in HSE06, plus any spin–orbit shift from r²SCAN in VASP, lined up by the atoms' potentials in each slab's middle, and followed to the interface along any field there.", "check_against_measurements": {"summary": "The valence offsets were compared with published measurements on 103 pairs, whatever face was measured, and the conduction offsets on 40, many of them derived from measured gaps. They were 0.91 and 0.93 eV off (root mean square). Half of the valence offsets were within 0.38 eV, but 19 missed by over 1 eV, and the worst by 3.9 eV. Sorted afterwards, those with a face that is said to be made neutral by a partly filled plane, or with a warning of a field, did no better than predicting no change, and those with a gap of over 6 eV were about 1.2 eV off. The work and the dipole are unchecked. About a fifth of the library was added after this comparison: most of its magnets, ordered alloys and semimetals, every crystal of over 24 atoms, and those with Pr, Nd or a noble gas.", "properties": {"valence offset": {"bar": "missed, with a mean error in a change of 0.92 eV, against a bar of 0.35 and 1.76 for predicting no change", "least_change_taken_as_resolved": "0.95 eV"}, "conduction offset": {"bar": "missed, with a mean error in a change of 0.70 eV, against a bar of 0.35 and 1.42 for predicting no change", "least_change_taken_as_resolved": "0.95 eV"}}}, "known_limit": "Our DFT code often warns that a k-mesh, which is shifted off Γ, lacks the crystal's symmetry. For 107 bulk crystals with that warning, the HSE06 gaps were within 0.1 eV of VASP's. Its effect on the slabs is untested.", "warnings": ["Nothing tests how far the two crystals would react in time, or whether this interface could be grown. Other faces, endings or oxygen contents can give very different values."], "caution": "Some of these results are doubtful; see the notes after them.", "substrate": {"formula": "Sr2NBr", "space_group": "R-3m", "lattice_lengths_A": [3.923, 3.923, 21.849], "face": "(0001)", "cells_in_the_ending": 2, "outer_planes_before_relaxing": "Br, Sr₂ at 2.3 Å", "on_the_relaxed_bare_face": "each element's outermost atom lies at a depth of 0.0 Å for Br, 2.1 Å for Sr and 3.4 Å for N", "hse06_gap_eV": 2.88, "r2scan_rvv10_gap_without_spin_orbit_coupling_eV": 2.2, "spin_orbit_coupling_included": true, "bare_ionisation_energy_eV": 5.75, "bare_electron_affinity_eV": 2.87}, "film": {"formula": "LaAlO3", "space_group": "Pm-3m", "lattice_lengths_A": [3.775, 3.775, 3.775], "face": "(110)", "cells_in_the_ending": 1, "outer_planes_before_relaxing": "O, LaAlO at 1.3 Å, O₂ at 2.7 Å (the cut goes through a plane of O₂, and leaves it partly filled, with O)", "on_the_relaxed_bare_face": "each element's outermost atom lies at a depth of 0.0 Å for O, 0.9 Å for La and 1.1 Å for Al", "note": "The lattice lengths are the unstrained crystal's, and the bare levels the strained film's.", "hse06_gap_eV": 4.87, "r2scan_rvv10_gap_without_spin_orbit_coupling_eV": 4.0, "spin_orbit_coupling_included": true, "bare_ionisation_energy_eV": 7.16, "bare_electron_affinity_eV": 2.3}, "fit": "4 cells of LaAlO₃(110) on 6 of Sr₂NBr(0001), with [001] along [11-20], in 80.0 Å² and 212 atoms; the film is strained by +3.9% and −4.5% in the plane and +0.0% along its normal", "values": {"valence_offset_eV": -2.06, "conduction_offset_eV": -0.07, "work_of_separation_J_per_m2": 0.6, "shortest_distance_across_A": 2.49, "interface_dipole_eV": -0.64, "alignment": "between types I and II, as the two conduction edges are nearly level"}, "standard_errors": {}, "definitions": {"valence_offset_eV": "The film's valence edge less the substrate's.", "conduction_offset_eV": "The film's conduction edge less the substrate's.", "work_of_separation_J_per_m2": "The energy to part the interface into two relaxed slabs, with the film still strained.", "shortest_distance_across_A": "The shortest distance between an atom of the substrate and one of the film.", "interface_dipole_eV": "How far joining raises the film's levels against the substrate's, from where a common vacuum level puts them."}, "search": ["the learned potential PET-MAD, with D3's dispersion, relaxed 32 placings, and has a work of separation of 0.71 J/m² for this one", "Sr₂NBr(0001) is made neutral by a partly filled outer plane, and ends, before relaxing and in 2 cells of its face, in Br, Sr₂ at 2.3 Å", "LaAlO₃ ends, before relaxing and in one cell of its face, in O, LaAlO at 1.3 Å, O₂ at 2.7 Å (the cut goes through a plane of O₂, and leaves it partly filled, with O)"], "other_endings": [], "bonding": "shortest distance across 2.49 Å (O–Sr, the film's atom first); contacts within 1.17 times their covalent radii and 0.7 Å of both atoms' shortest: O–Sr 3.8 per nm² at 2.49–2.97 Å, Al–Br 2.5 per nm² at 2.67–2.70 Å, La–Br 7.5 per nm² at 3.07–3.27 Å, La–Sr 1.3 per nm² at 4.64 Å", "structure": {"cell_A": [[-1.962, 3.397, 0.0], [-17.654, -10.192, 0.0], [0.0, 0.0, 53.76]], "symbols": "Br Sr Sr N N Sr Sr Br Br Sr Sr N N Sr Sr Br Br Sr Sr N N Sr Sr Br Br Sr Sr N N Sr Sr Br Br Sr Sr N N Sr Sr Br Br Sr Sr N N Sr Sr Br Br Sr Sr N N Sr Sr Br Br Sr Sr N N Sr Sr Br Br Sr Sr N N Sr Sr Br O La Al O O O La Al O O O La Al O O O La Al O O O La Al O O O La Al O O O La Al O O O La Al O O O La Al O O O La Al O O O La Al O O O La Al O O O La Al O O O La Al O O O La Al O O O La Al O O O La Al O O O La Al O O O La Al O O O La Al O O O La Al O O O La Al O O O La Al O O O La Al O O O La Al O O O La Al O O O La Al O O O La Al O O", "substrate_atoms": 72, "positions_from_the_learned_potential_A": [[-2.01, 1.11, 6.63], [-3.88, 0.02, 8.81], [-7.9, -0.03, 8.72], [-1.98, -1.14, 10.14], [-5.87, -1.12, 10.09], [-5.9, 1.12, 11.42], [-1.95, 1.14, 11.44], [-7.85, -0.0, 13.74], [-3.92, -0.0, 13.74], [-3.92, 2.26, 16.05], [-5.88, -1.13, 16.05], [-1.96, 1.13, 17.38], [-5.88, 1.13, 17.38], [-3.92, -0.0, 18.71], [-7.85, -0.0, 18.71], [-5.88, -1.13, 21.02], [-3.92, 2.26, 21.02], [-1.94, 1.15, 23.46], [-5.92, 1.11, 23.42], [-17.64, -10.18, 24.81], [-3.92, 0.0, 24.69], [-2.02, -1.17, 25.99], [-5.88, -1.13, 26.25], [-2.01, 1.1, 28.05], [-7.89, -2.29, 6.63], [-9.76, -3.37, 8.81], [-13.79, -3.43, 8.72], [-7.86, -4.54, 10.14], [-11.75, -4.52, 10.09], [-11.78, -2.28, 11.42], [-7.83, -2.26, 11.44], [-13.73, -3.4, 13.74], [-9.81, -3.4, 13.74], [-9.81, -1.13, 16.05], [-11.77, -4.53, 16.05], [-7.85, -2.26, 17.38], [-11.77, -2.26, 17.38], [-9.81, -3.4, 18.71], [-13.73, -3.4, 18.71], [-11.77, -4.53, 21.02], [-9.81, -1.13, 21.02], [-7.81, -2.24, 23.37], [-9.8, -5.65, 23.34], [-5.84, -3.37, 24.8], [-9.77, -3.37, 24.49], [-9.79, -1.13, 25.9], [-11.92, -4.62, 26.11], [-9.78, -3.39, 27.83], [-13.78, -5.69, 6.63], [-15.65, -6.77, 8.81], [-2.02, 3.36, 8.72], [-13.75, -7.94, 10.14], [-17.64, -7.92, 10.09], [-17.67, -5.67, 11.42], [-13.72, -5.65, 11.44], [-19.62, -6.79, 13.74], [-15.69, -6.79, 13.74], [-15.69, -4.53, 16.05], [-17.65, -7.93, 16.05], [-13.73, -5.66, 17.38], [-17.65, -5.66, 17.38], [-15.69, -6.79, 18.71], [-19.62, -6.79, 18.71], [-17.65, -7.93, 21.02], [-15.69, -4.53, 21.02], [-13.7, -5.65, 23.24], [-17.75, -5.72, 23.3], [-11.8, -6.81, 24.65], [-15.74, -6.83, 24.49], [-15.74, -4.56, 25.68], [-17.53, -7.87, 26.19], [-14.27, -5.98, 27.82], [-11.94, -4.62, 47.13], [-10.14, -5.84, 46.21], [-13.15, -5.32, 45.99], [-12.36, -7.13, 46.11], [-14.48, -6.09, 44.99], [-12.28, -4.82, 44.53], [-12.26, -7.07, 43.4], [-11.02, -4.09, 43.45], [-10.03, -5.78, 43.44], [-12.03, -4.68, 42.0], [-14.26, -5.96, 42.19], [-14.45, -8.34, 40.77], [-13.22, -5.36, 40.77], [-12.24, -7.06, 40.77], [-14.33, -6.0, 39.43], [-12.12, -4.73, 39.43], [-12.24, -7.06, 38.1], [-15.43, -6.64, 38.1], [-14.45, -8.34, 38.1], [-12.12, -4.73, 36.77], [-14.33, -6.0, 36.77], [-14.45, -8.34, 35.43], [-13.22, -5.36, 35.43], [-12.24, -7.06, 35.43], [-14.28, -5.98, 34.01], [-12.06, -4.69, 34.18], [-12.22, -7.04, 32.79], [-15.42, -6.63, 32.72], [-14.45, -8.34, 32.72], [-12.26, -4.81, 31.65], [-14.51, -6.11, 31.15], [-14.55, -8.39, 30.0], [-13.16, -5.32, 30.19], [-12.32, -7.11, 30.2], [-11.97, -4.64, 29.04], [-7.53, -2.07, 47.13], [-5.72, -3.3, 46.21], [-8.74, -2.77, 45.99], [-7.95, -4.58, 46.11], [-10.06, -3.54, 44.99], [-7.86, -2.27, 44.53], [-7.85, -4.52, 43.4], [-6.61, -1.54, 43.45], [-5.62, -3.24, 43.44], [-7.62, -2.13, 42.0], [-9.84, -3.41, 42.19], [-10.04, -5.79, 40.77], [-8.81, -2.81, 40.77], [-7.83, -4.51, 40.77], [-9.91, -3.45, 39.43], [-7.71, -2.18, 39.43], [-7.83, -4.51, 38.1], [-11.02, -4.09, 38.1], [-10.04, -5.79, 38.1], [-7.71, -2.18, 36.77], [-9.91, -3.45, 36.77], [-10.04, -5.79, 35.43], [-8.81, -2.81, 35.43], [-7.83, -4.51, 35.43], [-9.86, -3.42, 34.02], [-7.64, -2.14, 34.19], [-7.82, -4.5, 32.75], [-11.01, -4.08, 32.75], [-10.03, -5.78, 32.74], [-7.82, -2.24, 31.63], [-10.04, -3.52, 31.22], [-10.09, -5.81, 30.04], [-8.69, -2.75, 30.17], [-7.82, -4.51, 30.16], [-7.48, -2.05, 28.98], [-3.11, 0.47, 47.13], [-1.31, -0.75, 46.21], [-4.32, -0.22, 45.99], [-3.53, -2.03, 46.11], [-5.65, -0.99, 44.99], [-3.45, 0.28, 44.53], [-3.43, -1.97, 43.4], [-2.19, 1.01, 43.45], [-1.2, -0.69, 43.44], [-3.21, 0.42, 42.0], [-5.43, -0.86, 42.19], [-5.62, -3.24, 40.77], [-4.4, -0.27, 40.77], [-3.42, -1.97, 40.77], [-5.5, -0.9, 39.43], [-3.29, 0.37, 39.43], [-3.42, -1.97, 38.1], [-6.6, -1.54, 38.1], [-5.62, -3.24, 38.1], [-3.29, 0.37, 36.77], [-5.5, -0.9, 36.77], [-5.62, -3.24, 35.43], [-4.4, -0.27, 35.43], [-3.42, -1.97, 35.43], [-5.45, -0.88, 34.05], [-3.27, 0.38, 34.11], [-3.52, -2.02, 32.79], [-6.63, -1.56, 32.78], [-5.61, -3.23, 32.82], [-3.3, 0.36, 31.37], [-5.57, -0.95, 31.4], [-5.61, -3.22, 29.76], [-4.5, -0.33, 30.13], [-3.33, -1.92, 30.17], [-5.17, -0.71, 28.56], [-16.35, -7.17, 47.13], [-14.55, -8.39, 46.21], [-17.56, -7.87, 45.99], [-16.77, -9.68, 46.11], [-1.24, 1.56, 44.99], [-16.69, -7.37, 44.53], [-16.67, -9.62, 43.4], [-15.43, -6.64, 43.45], [-14.44, -8.33, 43.44], [-16.45, -7.23, 42.0], [-1.02, 1.68, 42.19], [-1.21, -0.69, 40.77], [-17.64, -7.91, 40.77], [-16.66, -9.61, 40.77], [-1.09, 1.64, 39.43], [-16.53, -7.27, 39.43], [-16.66, -9.61, 38.1], [-2.19, 1.01, 38.1], [-1.21, -0.69, 38.1], [-16.53, -7.27, 36.77], [-1.09, 1.64, 36.77], [-1.21, -0.69, 35.43], [-17.64, -7.91, 35.43], [-16.66, -9.61, 35.43], [-1.05, 1.66, 34.04], [-16.49, -7.25, 34.13], [-16.61, -9.58, 32.83], [-2.21, 1.0, 32.8], [-1.21, -0.69, 32.79], [-16.63, -7.33, 31.55], [-1.19, 1.58, 31.32], [-1.25, -0.72, 30.38], [-17.61, -7.89, 30.18], [-16.78, -9.68, 30.21], [-16.67, -7.36, 28.8]], "relaxed_positions_A": [[-2.01, 1.11, 6.63], [-3.88, 0.02, 8.81], [-7.9, -0.03, 8.72], [-1.98, -1.14, 10.14], [-5.87, -1.12, 10.09], [-5.9, 1.12, 11.42], [-1.95, 1.14, 11.44], [-7.85, 0.0, 13.74], [-3.92, 0.0, 13.74], [-3.92, 2.26, 16.05], [-5.88, -1.13, 16.05], [-1.96, 1.13, 17.38], [-5.88, 1.13, 17.38], [-3.92, 0.0, 18.71], [-7.85, 0.0, 18.71], [-5.88, -1.13, 21.02], [-3.92, 2.26, 21.02], [-1.95, 1.14, 23.41], [-5.91, 1.12, 23.4], [-17.64, -10.18, 24.78], [-3.91, 0.01, 24.69], [-2.01, -1.16, 25.97], [-5.87, -1.12, 26.22], [-1.98, 1.13, 28.06], [-7.89, -2.29, 6.63], [-9.76, -3.37, 8.81], [-13.79, -3.43, 8.72], [-7.86, -4.54, 10.14], [-11.75, -4.52, 10.09], [-11.78, -2.28, 11.42], [-7.83, -2.26, 11.44], [-13.73, -3.4, 13.74], [-9.81, -3.4, 13.74], [-9.81, -1.13, 16.05], [-11.77, -4.53, 16.05], [-7.85, -2.26, 17.38], [-11.77, -2.26, 17.38], [-9.81, -3.4, 18.71], [-13.73, -3.4, 18.71], [-11.77, -4.53, 21.02], [-9.81, -1.13, 21.02], [-7.81, -2.24, 23.35], [-9.8, -5.66, 23.32], [-5.84, -3.37, 24.81], [-9.76, -3.37, 24.49], [-9.8, -1.13, 25.89], [-11.91, -4.61, 26.09], [-9.79, -3.39, 27.85], [-13.78, -5.69, 6.63], [-15.65, -6.77, 8.81], [-2.02, 3.36, 8.72], [-13.75, -7.94, 10.14], [-17.64, -7.92, 10.09], [-17.67, -5.67, 11.42], [-13.72, -5.65, 11.44], [-19.62, -6.79, 13.74], [-15.69, -6.79, 13.74], [-15.69, -4.53, 16.05], [-17.65, -7.93, 16.05], [-13.73, -5.66, 17.38], [-17.65, -5.66, 17.38], [-15.69, -6.79, 18.71], [-19.62, -6.79, 18.71], [-17.65, -7.93, 21.02], [-15.69, -4.53, 21.02], [-13.7, -5.65, 23.23], [-17.73, -5.71, 23.26], [-11.8, -6.81, 24.65], [-15.74, -6.82, 24.48], [-15.74, -4.56, 25.69], [-17.54, -7.86, 26.11], [-14.28, -5.98, 27.84], [-11.95, -4.63, 47.17], [-10.14, -5.85, 46.25], [-13.16, -5.33, 46.03], [-12.37, -7.14, 46.15], [-14.48, -6.1, 45.03], [-12.28, -4.83, 44.57], [-12.27, -7.07, 43.44], [-11.03, -4.1, 43.48], [-10.04, -5.79, 43.48], [-12.04, -4.69, 42.03], [-14.26, -5.97, 42.23], [-14.46, -8.34, 40.8], [-13.23, -5.37, 40.8], [-12.25, -7.07, 40.8], [-14.33, -6.01, 39.47], [-12.13, -4.73, 39.47], [-12.25, -7.07, 38.14], [-15.44, -6.64, 38.14], [-14.46, -8.34, 38.14], [-12.13, -4.73, 36.8], [-14.33, -6.01, 36.8], [-14.46, -8.34, 35.47], [-13.23, -5.37, 35.47], [-12.25, -7.07, 35.47], [-14.28, -5.98, 34.04], [-12.06, -4.69, 34.22], [-12.22, -7.05, 32.8], [-15.42, -6.63, 32.75], [-14.45, -8.34, 32.76], [-12.28, -4.82, 31.68], [-14.52, -6.11, 31.18], [-14.54, -8.39, 29.99], [-13.17, -5.33, 30.21], [-12.33, -7.12, 30.23], [-11.98, -4.65, 29.06], [-7.53, -2.08, 47.17], [-5.73, -3.3, 46.25], [-8.74, -2.78, 46.03], [-7.95, -4.59, 46.15], [-10.07, -3.55, 45.03], [-7.87, -2.28, 44.57], [-7.85, -4.53, 43.44], [-6.61, -1.55, 43.48], [-5.62, -3.24, 43.48], [-7.63, -2.14, 42.03], [-9.85, -3.42, 42.23], [-10.04, -5.79, 40.8], [-8.82, -2.82, 40.8], [-7.84, -4.52, 40.8], [-9.92, -3.46, 39.47], [-7.71, -2.18, 39.47], [-7.84, -4.52, 38.14], [-11.02, -4.1, 38.14], [-10.04, -5.79, 38.14], [-7.71, -2.18, 36.8], [-9.92, -3.46, 36.8], [-10.04, -5.79, 35.47], [-8.82, -2.82, 35.47], [-7.84, -4.52, 35.47], [-9.86, -3.42, 34.04], [-7.64, -2.14, 34.24], [-7.82, -4.51, 32.76], [-11.01, -4.09, 32.77], [-10.04, -5.79, 32.76], [-7.84, -2.25, 31.67], [-10.05, -3.53, 31.23], [-10.08, -5.82, 30.02], [-8.7, -2.75, 30.2], [-7.83, -4.52, 30.18], [-7.5, -2.06, 29.0], [-3.12, 0.47, 47.17], [-1.31, -0.75, 46.25], [-4.33, -0.23, 46.03], [-3.54, -2.04, 46.15], [-5.66, -1.0, 45.03], [-3.45, 0.27, 44.57], [-3.44, -1.98, 43.44], [-2.2, 1.0, 43.48], [-1.21, -0.7, 43.48], [-3.21, 0.41, 42.03], [-5.43, -0.87, 42.23], [-5.63, -3.25, 40.8], [-4.4, -0.27, 40.8], [-3.42, -1.97, 40.8], [-5.51, -0.91, 39.47], [-3.3, 0.36, 39.47], [-3.42, -1.97, 38.14], [-6.61, -1.55, 38.14], [-5.63, -3.25, 38.14], [-3.3, 0.36, 36.8], [-5.51, -0.91, 36.8], [-5.63, -3.25, 35.47], [-4.4, -0.27, 35.47], [-3.42, -1.97, 35.47], [-5.45, -0.88, 34.08], [-3.27, 0.38, 34.15], [-3.53, -2.03, 32.8], [-6.64, -1.56, 32.81], [-5.61, -3.24, 32.86], [-3.31, 0.36, 31.4], [-5.58, -0.95, 31.42], [-5.6, -3.22, 29.73], [-4.51, -0.34, 30.16], [-3.33, -1.92, 30.2], [-5.19, -0.73, 28.59], [-16.36, -7.18, 47.17], [-14.56, -8.4, 46.25], [-17.57, -7.87, 46.03], [-16.78, -9.69, 46.15], [-1.24, 1.55, 45.03], [-16.69, -7.37, 44.57], [-16.68, -9.62, 43.44], [-15.44, -6.65, 43.48], [-14.45, -8.34, 43.48], [-16.45, -7.23, 42.03], [-1.02, 1.68, 42.23], [-1.22, -0.7, 40.8], [-17.64, -7.92, 40.8], [-16.66, -9.62, 40.8], [-1.09, 1.64, 39.47], [-16.54, -7.28, 39.47], [-16.66, -9.62, 38.14], [-2.2, 1.0, 38.14], [-1.22, -0.7, 38.14], [-16.54, -7.28, 36.8], [-1.09, 1.64, 36.8], [-1.22, -0.7, 35.47], [-17.64, -7.92, 35.47], [-16.66, -9.62, 35.47], [-1.05, 1.66, 34.08], [-16.49, -7.25, 34.19], [-16.61, -9.59, 32.85], [-2.21, 0.99, 32.83], [-1.22, -0.7, 32.81], [-16.65, -7.35, 31.62], [-1.2, 1.57, 31.34], [-1.26, -0.72, 30.4], [-17.6, -7.89, 30.23], [-16.78, -9.69, 30.25], [-16.63, -7.33, 28.88]], "largest_force_eV_per_A": 0.021}, "notes_on_the_results": {"warnings": ["Sr₂NBr's bare levels, and so the dipole, are those of its partly filled plane, and may be far from a real surface's. So may the line-up, where the crystals hardly bond.", "LaAlO₃'s bare levels, and so the dipole, are those of its partly filled plane, and may be far from a real surface's. So may the line-up, where the crystals hardly bond.", "The joined cell has rearranged, moving an atom of Br in Sr₂NBr by 2.3 Å and an atom of O in LaAlO₃ by 2.2 Å, and another search could end elsewhere."]}, "run_times": ["structure search with the learned potential PET-MAD and D3 (212 atoms): 456 s on 16 vCPUs (Intel Xeon).", "r²SCAN+rVV10 potentials and edges of a bulk crystal in our DFT code, 2 runs (4 to 5 atoms): 4 to 6 s each on 16 vCPUs (AMD EPYC, Intel Xeon).", "HSE06 band edges of a bulk crystal in our DFT code, 2 runs (4 to 5 atoms): 5 to 7 s each on 16 vCPUs (AMD EPYC).", "r²SCAN+rVV10 relaxation of a slab in our DFT code, 3 runs (72 to 212 atoms): 135 to 1,501 s each on 16 vCPUs (Intel Xeon).", "r²SCAN+rVV10 single point of a slab in our DFT code, 3 runs (72 to 212 atoms): 90 to 449 s each on 16 vCPUs (Intel Xeon)."]}